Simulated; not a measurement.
{"series": "Mo in place of Co at the dislocations of Co", "what_changes": "the dislocation", "about": "These values are gathered from the members' own records, and the series may have further members that aren't given here. A pair of members is compared in the methods that have both. The methods disagree on it if two put it in opposite orders, each by more than any stated margin, and it's otherwise too close to tell if one is within that margin. Signs are counted likewise. A percentage is null where the mean size is within the margin. Agreement between methods doesn't show that they're right.", "quantities": [{"quantity": "the binding energy at the best place found, in eV (positive for attraction)", "methods_and_checks": ["Plane-wave PAW DFT, on periodic arrays of dislocations 1 to 4 nm apart. PBEsol relaxed the structures, or RPBE those of Fe, Co and Ni, and the other methods are single points. This kind of calculation narrowly missed its check against measurements. r²SCAN gave 9 of 13 bindings within a factor of 1.5 (median error 18%), while H in Al, N in Fe, O in Ta and Ag in Al were 36 to 70% too weak. Differences between like cases had 13 of 16 signs right, but a median error of 53%, where 50% was allowed. That covers only the hosts Al, Fe, Ni, Cu, Ag, Ta and W."], "members": [{"member": "basal ⟨a⟩ edge dislocation", "note": "Its record lists doubts.", "RPBE": 0.13}, {"member": "prismatic ⟨a⟩ edge dislocation", "note": "Its record lists doubts."}]}]}